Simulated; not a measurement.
{"series": "Adsorption of light diatomic gases on Ge(100)-(2×1), with one OH and one H on each dimer, and every OH on the same side of the row", "what_changes": "the molecule", "about": "These values are gathered from the members' own records, and the series may have further members that aren't given here. A pair of members is compared in the methods that have both. The methods disagree on it if two put it in opposite orders, each by more than any stated margin, and it's otherwise too close to tell if one is within that margin. Signs are counted likewise. A percentage is null where the mean size is within the margin. Agreement between methods doesn't show that they're right.", "quantities": [{"quantity": "adsorption energy, in eV", "methods_and_checks": ["Plane-wave PAW DFT, with one adsorbate in a periodic slab's cell. A learned potential proposed the poses, r²SCAN+rVV10 relaxed the best, and the other functionals took its lowest structure, which they relaxed again on metals and left as it was elsewhere, so another form may be lower in them. Each value is for the lowest structure found in which the adsorbate stays whole, counted from the clean slab and the free adsorbate, and is negative for binding. A member that reacted in every start, or in effect in its lowest structure, is missing. Reactions weren't searched for and no barrier was calculated, so a member with no remark on a lower product may be only metastable too. Members can also differ in their cell, as each one's coverage shows, and unlike surfaces in their slab's thickness and in how fully they're ended."], "members": [{"member": "H2", "note": "0.8 per nm²; no bond to the surface; its class is unchecked against measurements", "r²SCAN+rVV10": -0.09, "rev-vdW-DF2": -0.08, "RPBE-D3": -0.1, "HSE06-D3": -0.11, "ωB97M-V": -0.11}, {"member": "N2", "note": "0.8 per nm²; hydrogen-bonded; its class is unchecked against measurements", "r²SCAN+rVV10": -0.15, "rev-vdW-DF2": -0.14, "RPBE-D3": -0.14, "HSE06-D3": -0.15, "ωB97M-V": -0.14}, {"member": "CO", "note": "0.8 per nm²; no bond to the surface; the search also met a lower product of a reaction, at -1.20 eV in r²SCAN+rVV10; its class is unchecked against measurements", "r²SCAN+rVV10": -0.22, "rev-vdW-DF2": -0.2, "RPBE-D3": -0.2, "HSE06-D3": -0.23, "ωB97M-V": -0.2}, {"member": "NO", "note": "0.8 per nm²; no bond to the surface; the search also met a lower product of a reaction, at -0.91 eV in r²SCAN+rVV10; its class is unchecked against measurements", "r²SCAN+rVV10": -0.26, "rev-vdW-DF2": -0.23, "RPBE-D3": -0.19, "HSE06-D3": -0.19, "ωB97M-V": -0.22}], "agreement": {"margin": 0.05, "all methods": {"on_each_member's_sign": {"agree": 4, "disagree": 0}, "on_each_pair's_order": {"agree": 3, "disagree": 0, "too_close_to_tell": 3}}, "rev-vdW-DF2 against r²SCAN+rVV10": {"on_each_member's_sign": {"agree": 4, "disagree": 0}, "on_each_pair's_order": {"agree": 5, "disagree": 0, "too_close_to_tell": 1}, "mean_difference": 0.0175, "mean_absolute_difference_as_percent_of_the_mean_size": 9.7, "mean_absolute_difference_in_changes_between_members_as_percent_of_their_mean_size": 12.1}, "RPBE-D3 against r²SCAN+rVV10": {"on_each_member's_sign": {"agree": 4, "disagree": 0}, "on_each_pair's_order": {"agree": 3, "disagree": 0, "too_close_to_tell": 3}, "mean_difference": 0.0225, "mean_absolute_difference_as_percent_of_the_mean_size": 15.3, "mean_absolute_difference_in_changes_between_members_as_percent_of_their_mean_size": 43.1}, "HSE06-D3 against r²SCAN+rVV10": {"on_each_member's_sign": {"agree": 4, "disagree": 0}, "on_each_pair's_order": {"agree": 3, "disagree": 0, "too_close_to_tell": 3}, "mean_difference": 0.01, "mean_absolute_difference_as_percent_of_the_mean_size": 13.9, "mean_absolute_difference_in_changes_between_members_as_percent_of_their_mean_size": 48.3}, "ωB97M-V against r²SCAN+rVV10": {"on_each_member's_sign": {"agree": 4, "disagree": 0}, "on_each_pair's_order": {"agree": 4, "disagree": 0, "too_close_to_tell": 2}, "mean_difference": 0.0125, "mean_absolute_difference_as_percent_of_the_mean_size": 12.5, "mean_absolute_difference_in_changes_between_members_as_percent_of_their_mean_size": 32.8}}}]}